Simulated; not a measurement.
{"property": "nucleation of a metal on a surface: a small cluster, flat against heaped", "metal": "Mo", "atoms": 3, "substrate": "bare θ-TaN(0001), ending in Ta", "series": ["Mo clusters on bare θ-TaN(0001), ending in Ta, by the number of atoms", "Clusters of 3 atoms on bare θ-TaN(0001), ending in Ta, by the metal", "Clusters of 3 Mo atoms, by the substrate"], "slab": "The slab was cut from the bulk crystal, with 7 atomic layers, and Ta outermost on both sides. The lowest 3 are held at the bulk's places. Its cell has 84 atoms. θ-TaN has the structure of WC, and isn't the usual hexagonal phase, ε. Barrier films are mostly cubic or amorphous.", "method": "Plane-wave PAW DFT, with a dipole correction, a 3×3 k-mesh and 0.15 eV of Gaussian smearing, from which the energies are extrapolated to none. PBEsol (cutoff 510 eV) chose the structures. r²SCAN+rVV10 (510 eV) and RPBE (510 eV) relaxed those again wherever they give a value, with no wider search. All are on r²SCAN+rVV10's lattice. In the DFT code each final energy had a search for lower electronic states with collinear spins, which doesn't try every magnetic order. There is no spin–orbit, zero-point or thermal term, and no vibrations were calculated. The free atom is in each method's lowest state, which needn't be the real atom's.", "search": "The learned potentials PET-MAD-S v1.6.0 and PET-OMat-S v1.0.0 (with D3) and a third one relaxed 370 random, grown and altered starts, and any that split or came within 4.3 Å of its periodic image was dropped. PBEsol at 450 eV on a 2×2 k-mesh shifted off Γ began to relax 9 of their low structures, and went on with 4, of which 2 had the full settings. A potential also chose some of the relaxations' steps, but every structure here ends on DFT's own forces (at most 0.06 eV/Å, or 0.08 in the other relaxed methods).", "definitions": "A cluster is heaped if an atom sits on top of others, or stands over 1.2 Å above one and clearly further from the slab, so an upright one counts. Any other is called flat, and can be tilted, puckered or even three-dimensional. Either may be a saddle. One under which a bond of the slab has parted counts apart, as reacted. Reactions, alloying and defects weren't searched for. But for their difference, the energies are of the lower of flat and heaped, and a positive binding is a gain.", "known_errors": "This method missed our own marks against measurements. In r²SCAN+rVV10, dimers' binding on metals had a median error of 47% (0.09 eV; always guessing the measured median gives 34%), too strong in 6 of 14, with the right sign in 10 of 11 changes over 0.1 eV. Lone atoms' binding, nearly all on metals, had a median error of 26% (0.53 eV; always guessing the measured median gives 15%), too strong in 21 of 26, with the right sign in 48 of 62 changes over 0.1 eV. Whether the flat cluster of six is the lower gave the observed wetting in 50 of 59 pairs, and wrongly said 'wets' in 9 and 'does not wet' in 0, while guessing that metals alone are wetted gets 50. No nitride, silica or passivated face was among these. A search of twice the effort from another seed, on 25 random pairs of this sort, ended over 0.1 eV lower for 8 of 129 structures and as much higher for 1 (by at most 1.2 eV, or 11% of that one's binding against free atoms). It found 6 forms that the first hadn't, and missed 3. With a denser mesh (and a metal one layer thicker) or a wider sheet, the binding per atom of 12 clusters of four against free atoms moved by at most 0.09 eV (2%). Heaped less flat moved by at most 0.11 eV (10% of its mean size), but for one case whose new search missed the lowest heap, by 2.0 eV.", "doubts": ["Some of these results are doubtful; see the notes after them."], "energies_eV": {"binding per atom, against lone adatoms": {"PBEsol": 0.43, "r²SCAN+rVV10": 0.33, "RPBE": 0.31}, "binding of the last atom, against a lone adatom": {"PBEsol": 0.41, "r²SCAN+rVV10": 0.3, "RPBE": 0.22}, "energy per atom over the bulk metal": {"PBEsol": 0.79, "r²SCAN+rVV10": 0.67, "RPBE": 0.58}, "binding per atom, against free atoms": {"PBEsol": 6.33, "r²SCAN+rVV10": 5.31, "RPBE": 5.07}}, "agreement_on_the_sign": {"binding per atom, against lone adatoms": "all 3 methods agree"}, "forms_not_found": {"heaped": "The potentials' search gave no heaped structure, so DFT tried none."}, "structures_in_PBEsol": {"surface_cell_ang": [[10.15, 0.0], [-5.07, 8.79]], "flat": {"shape": "planar", "raised_atoms": 0, "distances_between_neighbours_ang": [2.25, 2.7, 2.85], "each_atom's_nearest_in_the_slab_ang": ["Ta 2.64, Ta 2.67, Ta 2.93", "Ta 2.42, Ta 2.61", "Ta 2.59, Ta 2.63"], "heights_over_the_clean_slab's_highest_atom_but_H_ang": [2.13, 1.99, 2.15], "largest_move_of_a_slab_atom_but_H_ang": 0.06, "bader_charge_e": -0.85, "atoms'_Hirshfeld_moments_muB": [0.0, 0.0, 0.0], "moment_of_the_cell_muB": 0.0, "work_function_eV": 3.81, "binding_within_the_cluster_lifted_off_and_frozen_eV": 5.89, "binding_of_that_frozen_cluster_to_the_slab_eV": 13.1, "distance_to_its_periodic_image_ang": 7.5, "atoms_from_its_middle_ang": ["Mo 1.41 0.38 0.04", "Mo -0.70 -1.54 -0.10", "Mo -0.71 1.16 0.06"], "nearest_slab_atoms_ang": ["Ta 0.38 -0.78 -2.13", "Ta 0.40 2.14 -2.07", "Ta -2.21 -2.29 -2.09", "Ta -2.18 0.61 -2.05", "Ta 2.92 0.68 -2.09", "Ta 0.34 -3.72 -2.05"]}}, "lone_adatom": {"binding_against_the_free_atom_eV": {"PBEsol": 5.9, "r²SCAN+rVV10": 4.98, "RPBE": 4.76}, "in_PBEsol": {"each_atom's_nearest_in_the_slab_ang": ["Ta 2.55, Ta 2.55, Ta 2.56"], "heights_over_the_clean_slab's_highest_atom_but_H_ang": [1.88], "largest_move_of_a_slab_atom_but_H_ang": 0.05, "bader_charge_e": -0.44, "atoms'_Hirshfeld_moments_muB": [0.0], "moment_of_the_cell_muB": 0.0, "work_function_eV": 4.5}}, "free_atom's_unpaired_electrons": {"PBEsol": 6.0, "r²SCAN+rVV10": 6.0, "RPBE": 6.0}, "bulk_metal_cohesive_energy_eV": {"PBEsol": 7.12, "r²SCAN+rVV10": 5.99, "RPBE": 5.65}, "clean_slab_in_PBEsol": {"work_function_eV": 5.13}, "other_runs": "Those of the lone adatom, the clean slab and the other references are in this pair's record of two atoms, and each smaller cluster's in its own.", "notes_on_the_results": {"doubts": ["The program questioned the state or energy of the flat cluster in r²SCAN+rVV10 (unconfirmed_state) and the clean slab in r²SCAN+rVV10 (lower_energy_magnetic_state, unconfirmed_state).", "The clean slab is magnetic in r²SCAN+rVV10, which may be an artefact, and the energies there include whatever of that magnetism the metal quenches."]}, "run_times": ["relaxations with a learned potential, and not DFT, 3 runs (87 atoms): 1 to 14 s each on one shared H100.", "search for a cluster's structures on the learned potential PET-MAD-S v1.6.0 (87 atoms): 657 s on 8 vCPUs (AMD EPYC).", "search for a cluster's structures on the learned potential PET-OMat-S v1.0.0 (87 atoms): 449 s on 8 vCPUs (AMD EPYC).", "PBEsol points of a first look at a cluster, in the DFT code, 3 runs (87 atoms): 202 to 292 s each on 8 vCPUs (AMD EPYC).", "PBEsol points of a first look at a cluster (first steps chosen on PET-MAD-S v1.6.0, corrected to them), in the DFT code, 2 runs (87 atoms): 268 to 277 s each on 8 vCPUs (AMD EPYC).", "PBEsol points of a first look at a cluster (first steps chosen on PET-OMat-S v1.0.0, corrected to them), in the DFT code, 4 runs (87 atoms): 286 to 388 s each on 8 vCPUs (AMD EPYC).", "PBEsol points that relax a cluster (first steps chosen on PET-MAD-S v1.6.0, corrected to them), in the DFT code (87 atoms): 181 s on 8 vCPUs (AMD EPYC).", "PBEsol points that relax a cluster (first steps chosen on PET-OMat-S v1.0.0, corrected to them), in the DFT code (87 atoms): 527 s on 8 vCPUs (AMD EPYC).", "PBEsol points that relax a cluster, with the search for lower states, in the DFT code (87 atoms): 666 s on 16 vCPUs (AMD EPYC).", "PBEsol points that relax a cluster, with the search for lower states (first steps chosen on PET-OMat-S v1.0.0, corrected to them), in the DFT code (87 atoms): 750 s on 16 vCPUs (AMD EPYC).", "r²SCAN+rVV10 points that relax a cluster, with the search for lower states, in the DFT code (87 atoms): 3,227 s on 16 vCPUs (AMD EPYC).", "RPBE points that relax a cluster, with the search for lower states, in the DFT code (87 atoms): 896 s on 16 vCPUs (AMD EPYC).", "PBEsol single points of a cluster lifted off its slab, with the search for lower states, in the DFT code (3 atoms): 44 s on 8 vCPUs (AMD EPYC)."]}